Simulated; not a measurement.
{"property": "energy of a planar fault", "host": "GaSb", "host_structure": "zinc-blende", "fault": "antiphase boundary on (1 1 0)", "condition": "10×10²⁰ free holes per cm³", "series": ["The antiphase boundary on (1 1 0) in zinc-blende GaSb, by free carriers"], "definition": "The energy is the excess over the perfect crystal, for each unit of the fault's area. The two elements change places across the boundary, so that as built like atoms bond, as many of each. The carriers have a uniform background of opposite charge in place of dopants, in the neutral crystal's lattice. The smearing weakens their binding, and a deep level can draw only on the carriers of this short cell.", "method": "r²SCAN, with plane waves and PAW, in a periodic cell of 56 atoms with no vacuum, and two boundaries in its 61 Å. Its structure was searched for in the unstrained neutral crystal. The learned potential PET-MAD relaxed 4 shaken starts, and 4 in cells doubled in the plane. r²SCAN relaxed the ideal structure, the potential's lowest and a shake of the best, with the atoms and the cell's third vector free. No atom was added or removed. The best was then shaken and relaxed again with the free carriers, so a quite different form that this favours would be missed. The plane waves faded out smoothly about a cutoff of 360 eV, with Gaussian smearing of 0.1 eV, and energies are taken to zero width. It was relaxed on 12×9×1 k-points, and its energy is on 23×17×2. The DFT code's search for lower electronic states ran on each final structure, and included magnetic ones. HSE06, PBEsol and LDA repeated it as single points on r²SCAN's structures, at 300, 300 and 300 eV. The structures were scaled by 0.997 for PBEsol and 0.986 for LDA, which brings the pure host to that functional's own volume. HSE06 took the coarser mesh, and its energies add r²SCAN's change from that to the finer one. There is no spin–orbit coupling, and no vibration or temperature. Neighbours are listed out to 3.24 Å, or to 1.22 times the nearest one's distance if that is more.", "known_errors": "Boundaries of this sort haven't been checked against measurements. Cells half as long again moved 14 faults' energies by 1.2 mJ/m² (0.5%) on average, and at most by 9 (2.5%). A search with about three times the starts changed none of 19 boundaries drawn at random. The effect of strain or of carriers hasn't been checked against measurements.", "fault_energy_mJ_per_m2": {"r2SCAN": 171, "HSE06": 181, "PBEsol": 149, "LDA": 155}, "agreement": "The methods agree on the sign. They span 32, or 20% of their mean size.", "at_the_fault_r2SCAN": {"energy_for_each_cell_of_the_plane_meV": 283.5, "area_of_that_cell_ang2": 26.59, "on_the_coarser_mesh_mJ_per_m2": 170, "expansion_along_the_normal_ang": 0.019, "nearest_inequivalent_atoms": [{"element": "Ga", "height_ang": -5.44, "neighbours_ang": "3 Sb at 2.653, 1 Sb at 2.662", "bader_charge_e": 0.39}, {"element": "Sb", "height_ang": -5.43, "neighbours_ang": "3 Ga at 2.653, 1 Ga at 2.662", "bader_charge_e": -0.33}, {"element": "Ga", "height_ang": -3.29, "neighbours_ang": "3 Sb at 2.651, 1 Sb at 2.680", "bader_charge_e": 0.39}, {"element": "Sb", "height_ang": -3.24, "neighbours_ang": "2 Ga at 2.651, 2 Ga at 2.662", "bader_charge_e": -0.34}, {"element": "Sb", "height_ang": -1.16, "neighbours_ang": "2 Ga at 2.670, 1 Ga at 2.680, 1 Sb at 2.824", "bader_charge_e": -0.22}, {"element": "Ga", "height_ang": -1.0, "neighbours_ang": "1 Ga at 2.450, 1 Sb at 2.661, 2 Sb at 2.670", "bader_charge_e": 0.29}]}, "perfect_crystal_r2SCAN": {"space_group": "F-43m (216)", "unstrained_cell_to_which_the_indices_refer": {"a_ang": 6.132, "b_ang": 6.132, "c_ang": 6.132, "alpha": 90.0, "beta": 90.0, "gamma": 90.0}, "bulk_modulus_at_fixed_shape_and_sites_GPa": 54, "unstrained_gap_eV": 0.42, "atoms": [{"element": "Ga", "neighbours_ang": "4 Sb at 2.655", "bader_charge_e": 0.39}, {"element": "Sb", "neighbours_ang": "4 Ga at 2.655", "bader_charge_e": -0.33}]}, "structure_r2SCAN": {"space_group": "Pnnm (58)", "cell_ang": [[4.336, 0.0, 0.0], [0.0, 6.132, 0.0], [0.0, 0.0, 60.746]], "atoms_ang": ["Ga 2.169 3.076 1.070", "Sb 0.001 4.610 1.071", "Ga 0.001 0.011 3.238", "Sb 2.169 1.544 3.239", "Ga 2.169 3.079 5.405", "Sb 0.001 4.611 5.409", "Ga 0.001 0.017 7.570", "Sb 2.169 1.548 7.578", "Ga 2.169 3.086 9.738", "Sb 0.001 4.617 9.747", "Ga 0.001 0.054 11.883", "Sb 2.169 1.579 11.932", "Ga 2.169 3.012 14.174", "Sb 0.001 4.561 14.015", "Sb 0.001 0.044 16.331", "Ga 2.169 1.594 16.172", "Sb 2.169 3.027 18.415", "Ga 0.001 4.552 18.463", "Sb 0.001 -0.011 20.599", "Ga 2.169 1.519 20.608", "Sb 2.169 3.057 22.768", "Ga 0.001 4.589 22.776", "Sb 0.001 -0.006 24.937", "Ga 2.169 1.527 24.941", "Sb 2.169 3.062 27.107", "Ga 0.001 4.595 27.108", "Sb 0.001 -0.004 29.275", "Ga 2.169 1.529 29.276", "Sb 2.169 3.062 31.444", "Ga 0.001 4.596 31.443", "Sb 0.001 -0.005 33.612", "Ga 2.169 1.529 33.611", "Sb 2.169 3.060 35.782", "Ga 0.001 4.593 35.778", "Sb 0.001 -0.009 37.951", "Ga 2.169 1.522 37.943", "Sb 2.169 3.055 40.120", "Ga 0.001 4.586 40.111", "Sb 0.001 -0.039 42.304", "Ga 2.169 1.486 42.256", "Sb 2.169 3.111 44.388", "Ga 0.001 4.660 44.547", "Ga 0.001 -0.055 46.545", "Sb 2.169 1.495 46.704", "Ga 2.169 3.120 48.836", "Sb 0.001 4.645 48.787", "Ga 0.001 0.020 50.981", "Sb 2.169 1.551 50.972", "Ga 2.169 3.083 53.149", "Sb 0.001 4.614 53.141", "Ga 0.001 0.012 55.314", "Sb 2.169 1.545 55.310", "Ga 2.169 3.077 57.481", "Sb 0.001 4.610 57.480", "Ga 0.001 0.010 59.649", "Sb 2.169 1.544 59.648"]}, "notes_on_the_results": {"doubts": ["In HSE06 the DFT code warned of excitonic_instability. That is a numerical caution on a cell with little or no gap, and not a finding."]}, "run_times": ["r²SCAN relaxation of the perfect crystal, in the DFT code (2 atoms): 9 s on 8 vCPUs (AMD EPYC).", "a search of a boundary's structures on the learned potential PET-MAD (56 atoms): 41 s on 16 vCPUs (AMD EPYC).", "r²SCAN relaxation of a fault, with single points of it and of the perfect crystal, in the DFT code (56 atoms): 1,504 s on 16 vCPUs (Intel Xeon).", "r²SCAN relaxation of a fault under its strain or carriers, with single points of it and of the perfect crystal, in the DFT code, in which at least one calculation stopped for want of memory (56 atoms): 1,890 s on 16 vCPUs (AMD EPYC).", "HSE06 single points on r²SCAN's structures, in the DFT code (56 atoms): 941 s on 32 vCPUs (AMD EPYC).", "PBEsol search for the perfect crystal's volume, in the DFT code (2 atoms): 5 s on 8 vCPUs (AMD EPYC).", "PBEsol single points on r²SCAN's structures, in the DFT code (56 atoms): 624 s on 32 vCPUs (AMD EPYC 9755).", "LDA search for the perfect crystal's volume, in the DFT code (2 atoms): 4 s on 8 vCPUs (AMD EPYC).", "LDA single points on r²SCAN's structures, in the DFT code (56 atoms): 1,128 s on 32 vCPUs (Intel Xeon)."]}